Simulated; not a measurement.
{"series": "The ideal strength of diamond-cubic Ge in shear on (1 1 1) along [1 1 -2], by pressure", "what_changes": "the hydrostatic pressure", "about": "These values are gathered from the members' own records, and the series may have further members that aren't given here. A pair of members is compared in the methods that have both. The methods disagree on it if two put it in opposite orders, each by more than any stated margin, and it's otherwise too close to tell if one is within that margin. Signs are counted likewise. A percentage is null where the mean size is within the margin. Agreement between methods doesn't show that they're right.", "quantities": [{"quantity": "the peak stress, in GPa", "methods_and_checks": [{"for": ["-2 GPa", "4 GPa", "8 GPa"], "about": "The ideal strength is the first peak of the true stress against the engineering strain, along a path that keeps the cell's periodicity and the symmetry that the load leaves. It is an upper bound for a crystal with no defects, and real ones usually fail far below it. Each functional followed its own path in VASP 6.6.1 (a patched build), but any value of HSE06's is an estimate from a single point. Values of this sort haven't been checked against measurements."}, {"for": ["0 GPa"], "about": "The ideal strength is the first peak of the true stress against the engineering strain, along a path that keeps the cell's periodicity and the symmetry that the load leaves. It is an upper bound for a crystal with no defects, and real ones usually fail far below it. Each functional followed its own path in VASP 6.6.1 (a patched build), but any value of HSE06's is an estimate from a single point. On the cases calculated so far, the main method missed its check against published measurements, most of them taken from abstracts or at second hand: a crystal's lowest limit in shear differed from the stress at an indenter's first pop-in by 38% (1.9 GPa) at the median of 22 crystals, and was the higher in 12, and the order was right in 83% of the pairs whose measurements differ by over 30%."}], "members": [{"member": "-2 GPa", "note": "HSE06's estimate is rough, since on its coarser k-mesh the same estimate of r²SCAN's own stress is 17% off.", "r2SCAN": 6.35, "PBEsol": 4.9, "RPBE": 5.05, "HSE06": 6.35}, {"member": "0 GPa", "note": "HSE06's estimate is rough, since on its coarser k-mesh the same estimate of r²SCAN's own stress is 16% off.", "r2SCAN": 6.26, "PBEsol": 4.74, "RPBE": 4.96, "HSE06": 6.46}, {"member": "4 GPa", "note": "HSE06's estimate is rough, since on its coarser k-mesh the same estimate of r²SCAN's own stress is 28% off.", "r2SCAN": 6.01, "PBEsol": 4.47, "RPBE": 4.71, "HSE06": 6.68}, {"member": "8 GPa", "note": "HSE06's estimate is rough, since on its coarser k-mesh the same estimate of r²SCAN's own stress is 28% off.", "r2SCAN": 5.71, "PBEsol": 4.13, "RPBE": 4.47, "HSE06": 6.45}], "agreement": {"margin": 0.2, "all methods": {"on_each_member's_sign": {"agree": 4, "disagree": 0}, "on_each_pair's_order": {"agree": 1, "disagree": 2, "too_close_to_tell": 3}}, "PBEsol against r2SCAN": {"on_each_member's_sign": {"agree": 4, "disagree": 0}, "on_each_pair's_order": {"agree": 5, "disagree": 0, "too_close_to_tell": 1}, "mean_difference": -1.52, "mean_absolute_difference_as_percent_of_the_mean_size": 25.0, "mean_absolute_difference_in_changes_between_members_as_percent_of_their_mean_size": 18.9}, "RPBE against r2SCAN": {"on_each_member's_sign": {"agree": 4, "disagree": 0}, "on_each_pair's_order": {"agree": 5, "disagree": 0, "too_close_to_tell": 1}, "mean_difference": -1.28, "mean_absolute_difference_as_percent_of_the_mean_size": 21.1, "mean_absolute_difference_in_changes_between_members_as_percent_of_their_mean_size": 8.3}, "HSE06 against r2SCAN": {"on_each_member's_sign": {"agree": 4, "disagree": 0}, "on_each_pair's_order": {"agree": 1, "disagree": 2, "too_close_to_tell": 3}, "mean_difference": 0.403, "mean_absolute_difference_as_percent_of_the_mean_size": 6.6, "mean_absolute_difference_in_changes_between_members_as_percent_of_their_mean_size": 124.0}}}, {"quantity": "the strain at the peak, in per cent", "methods_and_checks": [{"for": ["-2 GPa", "4 GPa", "8 GPa"], "about": "The ideal strength is the first peak of the true stress against the engineering strain, along a path that keeps the cell's periodicity and the symmetry that the load leaves. It is an upper bound for a crystal with no defects, and real ones usually fail far below it. Each functional followed its own path in VASP 6.6.1 (a patched build), but any value of HSE06's is an estimate from a single point. Values of this sort haven't been checked against measurements."}, {"for": ["0 GPa"], "about": "The ideal strength is the first peak of the true stress against the engineering strain, along a path that keeps the cell's periodicity and the symmetry that the load leaves. It is an upper bound for a crystal with no defects, and real ones usually fail far below it. Each functional followed its own path in VASP 6.6.1 (a patched build), but any value of HSE06's is an estimate from a single point. On the cases calculated so far, the main method missed its check against published measurements, most of them taken from abstracts or at second hand: a crystal's lowest limit in shear differed from the stress at an indenter's first pop-in by 38% (1.9 GPa) at the median of 22 crystals, and was the higher in 12, and the order was right in 83% of the pairs whose measurements differ by over 30%."}], "members": [{"member": "-2 GPa", "note": "HSE06's estimate is rough, since on its coarser k-mesh the same estimate of r²SCAN's own stress is 17% off.", "r2SCAN": 31.5, "PBEsol": 28.0, "RPBE": 28.0}, {"member": "0 GPa", "note": "HSE06's estimate is rough, since on its coarser k-mesh the same estimate of r²SCAN's own stress is 16% off.", "r2SCAN": 31.5, "PBEsol": 24.5, "RPBE": 28.0}, {"member": "4 GPa", "note": "HSE06's estimate is rough, since on its coarser k-mesh the same estimate of r²SCAN's own stress is 28% off.", "r2SCAN": 24.5, "PBEsol": 21.0, "RPBE": 24.5}, {"member": "8 GPa", "note": "HSE06's estimate is rough, since on its coarser k-mesh the same estimate of r²SCAN's own stress is 28% off.", "r2SCAN": 24.5, "PBEsol": 21.0, "RPBE": 21.0}], "agreement": {"margin": 2.0, "all methods": {"on_each_member's_sign": {"agree": 4, "disagree": 0}, "on_each_pair's_order": {"agree": 4, "disagree": 0, "too_close_to_tell": 2}}, "PBEsol against r2SCAN": {"on_each_member's_sign": {"agree": 4, "disagree": 0}, "on_each_pair's_order": {"agree": 4, "disagree": 0, "too_close_to_tell": 2}, "mean_difference": -4.38, "mean_absolute_difference_as_percent_of_the_mean_size": 15.6, "mean_absolute_difference_in_changes_between_members_as_percent_of_their_mean_size": 37.5}, "RPBE against r2SCAN": {"on_each_member's_sign": {"agree": 4, "disagree": 0}, "on_each_pair's_order": {"agree": 4, "disagree": 0, "too_close_to_tell": 2}, "mean_difference": -2.62, "mean_absolute_difference_as_percent_of_the_mean_size": 9.4, "mean_absolute_difference_in_changes_between_members_as_percent_of_their_mean_size": 37.5}}}]}